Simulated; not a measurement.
{"material": "Fm-3m Co₂MnAl(110) on P-4m2 AlInAs₂(100) [zincblende (110)]", "family": "metals on semiconductors and insulators", "design": {"substrate": "AlInAs2", "film": "Co2MnAl", "fit": 1}, "method": "One abrupt interface between two stoichiometric slabs in vacuum, at 0 K, with the film strained to the substrate. Indices are on the axes of each space group's standard setting. Each crystal was relaxed beforehand in r²SCAN+rVV10 in VASP. The learned potential PET-MAD ranked its faces and endings, and with D3 chose the arrangement, and but for magnetic metals and some other magnets set the film's thinning and inner displacements and each slab's far face, which DFT holds as they are. r²SCAN+rVV10 in our DFT code (PAW, 480 eV, dipole correction) relaxed up to 6 Å on each side of the interface, and the same atoms of each slab alone, for up to three pairs of endings. The values are those of the pair with the highest work of separation less the cost of its two cuts, which is the potential's less what the bare slabs gain in DFT. Band edges are those of the unstrained bulk crystals in HSE06, plus any spin–orbit shift from r²SCAN in VASP, lined up by the atoms' potentials in each slab's middle, and followed to the interface along any field there.", "check_against_measurements": {"summary": "The barriers were compared with published measurements on 249 pairs, whatever face was measured and with a pair's two barriers related by its measured gap, and were 0.45 eV off for electrons and 0.53 for holes (root mean square), with the largest misses on wide gaps. Their differences between two substrates under one metal beat predicting none, though for electrons only narrowly without the gaps of over 5 eV, but those between two metals on one substrate didn't: they were 0.44 eV off against 0.38, though 70% of those measured at 0.2 eV or more had the right sign. The works were compared with those of 62 pairs, mostly from liquid drops on ceramics or glass and then raised by 28% (the median by which the solid metals' calculated surface energies exceed their liquids' measured surface tensions), and were 0.76 J/m² too high on average, most of all on nitrides, SiC and diamond, and their differences were worse than predicting none (1.04 against 0.54 J/m²). The dipole is unchecked. Where two metals' barriers were calculated to differ by 0.65 eV or more, the measured difference was typically a third of that, so a ranking of metals is the calculation's, and may not hold in real contacts. The 25 electron barriers that were calculated at 0.6 eV or less, with 1.5 eV or more for holes, were 0.5 eV too low on average. About a fifth of the library was added after this comparison: most of its magnets, ordered alloys and semimetals, every crystal of over 24 atoms, and those with Pr, Nd or a noble gas. Eleven electron barriers with those metals, seven of them Cr's, were then 0.77 eV off, or 0.43 without Cr on BN, which was 2.2 eV too low. Three more were stopped unfinished.", "properties": {"electron barrier": {"bar": "missed, with an error in a change of substrate of 0.63 eV, against a bar of 0.40 and 1.31 for predicting no change", "least_change_taken_as_resolved": "0.65 eV"}, "hole barrier": {"bar": "missed, with an error in a change of substrate of 0.80 eV, against a bar of 0.40 and 1.71 for predicting no change", "least_change_taken_as_resolved": "0.8 eV"}}, "failed": {"a barrier's change between two metals on one substrate": "an error of 0.44 eV, against a bar of 0.40 and 0.38 for predicting no change", "work of separation": "an error in a change of 1.04 J/m², against a bar of 0.45 and 0.54 for predicting no change"}}, "known_limit": "Against measurements of liquid metals on crystals with a gap, this method's works of separation did worse than predicting no change. They are those of ideal, clean faces, and can be many times the measured ones, above all on diamond, SiC and nitrides.", "warnings": ["r²SCAN often makes a magnetic metal's moments too large, as it may Co₂MnAl's.", "Under this face, AlInAs₂'s ordered cell has planes with unlike shares of In and Al, where a random alloy's are alike. So its bare levels and the values belong to this ordering and ending, and needn't be the alloy's.", "AlInAs₂ is a small ordered cell, which stands for a crystal whose mixed atoms are usually disordered. Its gap and band edges may differ from a random one's by a few tenths of an eV.", "Nothing tests how far the two crystals would react in time, or whether this interface could be grown. Other faces, endings or oxygen contents can give very different values."], "substrate": {"formula": "AlInAs2", "space_group": "P-4m2", "lattice_lengths_A": [4.14, 4.14, 5.898], "face": "(100)", "cells_in_the_ending": 1, "outer_planes_before_relaxing": "AlAs, InAs at 2.1 Å", "on_the_relaxed_bare_face": "each element's outermost atom lies at a depth of 0.0 Å for As, 0.8 Å for Al and 2.2 Å for In", "hse06_gap_eV": 1.4, "r2scan_rvv10_gap_without_spin_orbit_coupling_eV": 1.22, "spin_orbit_coupling_included": true, "bare_ionisation_energy_eV": 5.45, "bare_electron_affinity_eV": 4.05}, "film": {"formula": "Co2MnAl", "space_group": "Fm-3m", "lattice_lengths_A": [5.646, 5.646, 5.646], "face": "(110)", "cells_in_the_ending": 1, "outer_planes_before_relaxing": "Co₂MnAl, Co₂MnAl at 2.0 Å", "on_the_relaxed_bare_face": "each element's outermost atom lies at a depth of 0.0 Å for Co, 0.1 Å for Mn and 0.1 Å for Al", "note": "The lattice lengths are the unstrained crystal's, and the bare levels the strained film's.", "bare_work_function_eV": 4.66}, "fit": "1 cell of Co₂MnAl(110) on 1 of AlInAs₂(100), with [1-10] along [010], in 24.4 Å² and 48 atoms; the film is strained by +4.5% and +3.7% in the plane and −4.5% along its normal", "values": {"electron_barrier_eV": 0.44, "hole_barrier_eV": 0.96, "work_of_separation_J_per_m2": 2.34, "shortest_distance_across_A": 2.39, "interface_dipole_eV": 0.17}, "standard_errors": {}, "definitions": {"electron_barrier_eV": "The substrate's conduction edge less the Fermi level.", "hole_barrier_eV": "The Fermi level less the substrate's valence edge.", "work_of_separation_J_per_m2": "The energy to part the interface into two relaxed slabs, with the film still strained.", "shortest_distance_across_A": "The shortest distance between an atom of the substrate and one of the film.", "interface_dipole_eV": "How far joining raises the film's levels against the substrate's, from where a common vacuum level puts them."}, "search": ["the learned potential PET-MAD, with D3's dispersion, relaxed 32 placings of 2 pairs of endings, and has a work of separation of 2.35 J/m² for this one", "AlInAs₂ ends, before relaxing and in one cell of its face, in AlAs, InAs at 2.1 Å", "Co₂MnAl ends, before relaxing and in one cell of its face, in Co₂MnAl, Co₂MnAl at 2.0 Å", "AlInAs₂'s indices are on its ordered cell's axes, and its (100) is the (110) face of its parent zincblende", "the potential has no spin, and was given Ni in place of Co and Cr in place of Mn", "in the search, magnetic Co₂MnAl kept its bulk's structure throughout"], "other_endings": ["in the same DFT with AlInAs₂ ending in InAs, AlAs at 2.1 Å, which ranks 0.11 J/m² behind: electron barrier 0.23 eV, hole barrier 1.16 eV, dipole +0.49 eV and work of separation 2.23 J/m², with a bare ionisation energy of 5.33 eV for AlInAs₂ and Co–As nearest across (its joined cell's furthest atom, of Co, moved 0.34 Å)"], "bonding": "shortest distance across 2.39 Å (Co–Al, the film's atom first); contacts within 1.17 times their covalent radii and 0.7 Å of both atoms' shortest: Co–Al 8.2 per nm² at 2.39–2.46 Å, Al–As 4.1 per nm² at 2.53 Å, Mn–As 4.1 per nm² at 2.54 Å, Co–As 8.2 per nm² at 2.76 Å, Mn–Al 8.2 per nm² at 2.83–2.84 Å", "magnetism": ["bulk Co₂MnAl is ferromagnetic, with 0.8 µB on Co and 2.9 µB on Mn and 4.1 µB for each formula unit, which came lowest from 10 collinear starts in VASP's r²SCAN before it was relaxed, by 54 meV for each magnetic atom; longer and non-collinear orders weren't tried, and the real crystal's may differ", "in our DFT code's spheres, which differ from VASP's, its magnetic atoms nearest the interface have 1.5 µB on Co and 3.4 µB on Mn, against 1.6 µB on Co and 3.5 µB on Mn at the bare face; inside the slab they have 0.9 µB on Co and 2.9 µB on Mn", "with spins started as in the bulk, the joined cell has 30.8 µB, and its parts 31.0"], "moments_of_the_structures_atoms_bohr_magnetons": [0.0, 0.0, 0.0, 0.0, 0.0, 0.0, 0.0, 0.0, 0.0, 0.0, 0.0, -0.0, 0.0, 0.0, 0.0, -0.0, 0.0, 0.0, 0.0, 0.0, 0.0, 0.01, -0.02, -0.0, 1.51, 1.51, 3.53, -0.11, 1.04, 1.08, 2.93, -0.1, 0.87, 0.89, 2.92, -0.09, 0.84, 1.0, 2.94, -0.1, 1.15, 1.05, 3.13, -0.1, 1.48, 1.49, 3.37, -0.07], "structure": {"cell_A": [[4.14, 0.0, 0.0], [0.0, 5.898, 0.0], [0.0, 0.0, 48.0]], "symbols": "In As Al As In As Al As In As Al As In As Al As In As Al As In As Al As Co Co Mn Al Co Co Mn Al Co Co Mn Al Co Co Mn Al Co Co Mn Al Co Co Mn Al", "substrate_atoms": 24, "positions_from_the_learned_potential_A": [[4.14, 5.46, 7.41], [2.07, 4.08, 6.76], [2.07, 2.95, 8.94], [0.0, 1.6, 9.01], [0.0, 5.88, 11.1], [2.07, 4.27, 11.06], [2.07, 2.95, 13.15], [0.0, 1.6, 13.15], [0.0, 0.0, 15.22], [2.07, 4.3, 15.22], [2.07, 2.95, 17.29], [0.0, 1.6, 17.29], [0.0, 0.0, 19.36], [2.07, 4.3, 19.36], [2.07, 2.95, 21.43], [0.0, 1.6, 21.43], [0.0, 0.0, 23.5], [2.07, 4.3, 23.5], [2.07, 2.95, 25.53], [4.14, 1.61, 25.58], [4.1, 5.86, 27.6], [2.05, 4.28, 27.61], [2.12, 3.15, 29.78], [0.17, 1.56, 29.74], [3.83, 1.45, 41.24], [3.83, 4.4, 41.24], [1.76, 5.87, 41.24], [1.76, 2.92, 41.24], [1.76, 4.4, 39.33], [1.76, 1.45, 39.33], [3.83, 2.92, 39.33], [3.83, 5.87, 39.33], [3.83, 1.45, 37.43], [3.83, 4.4, 37.43], [1.76, 5.87, 37.43], [1.76, 2.92, 37.43], [1.76, 4.4, 35.52], [1.76, 1.45, 35.52], [3.83, 2.92, 35.52], [3.83, 5.87, 35.52], [3.83, 1.45, 33.62], [3.83, 4.4, 33.62], [1.76, 5.87, 33.62], [1.76, 2.92, 33.62], [1.76, 4.4, 31.71], [1.76, 1.45, 31.71], [3.83, 2.92, 31.71], [3.83, 5.87, 31.71]], "relaxed_positions_A": [[4.14, 5.46, 7.41], [2.07, 4.08, 6.76], [2.07, 2.95, 8.94], [0.0, 1.6, 9.01], [0.0, 5.88, 11.1], [2.07, 4.27, 11.06], [2.07, 2.95, 13.15], [0.0, 1.6, 13.15], [0.0, 0.0, 15.22], [2.07, 4.3, 15.22], [2.07, 2.95, 17.29], [0.0, 1.6, 17.29], [0.0, 0.0, 19.36], [2.07, 4.3, 19.36], [2.07, 2.95, 21.43], [0.0, 1.6, 21.43], [0.0, 0.0, 23.5], [2.07, 4.3, 23.5], [2.07, 2.94, 25.55], [4.14, 1.6, 25.58], [4.14, 5.88, 27.65], [2.07, 4.3, 27.61], [2.07, 3.2, 29.79], [0.0, 1.58, 29.75], [4.14, 1.63, 41.4], [4.14, 4.58, 41.4], [2.07, 6.06, 41.4], [2.07, 3.11, 41.4], [2.07, 4.58, 39.49], [2.07, 1.63, 39.49], [4.14, 3.11, 39.49], [4.14, 6.06, 39.49], [4.14, 1.63, 37.59], [4.14, 4.58, 37.59], [2.07, 6.06, 37.59], [2.07, 3.11, 37.59], [2.07, 4.57, 35.63], [2.07, 1.65, 35.64], [4.14, 3.1, 35.64], [4.14, 6.06, 35.64], [4.14, 1.64, 33.66], [4.14, 4.55, 33.71], [2.07, 6.07, 33.7], [2.07, 3.08, 33.64], [2.07, 4.67, 31.68], [2.07, 1.51, 31.57], [4.15, 3.17, 31.73], [4.14, 5.99, 31.8]], "largest_force_eV_per_A": 0.038}, "run_times": ["structure search with the learned potential PET-MAD and D3 (48 atoms): 97 s on 16 vCPUs (AMD EPYC).", "r²SCAN+rVV10 potentials and edges of a bulk crystal in our DFT code (4 atoms): 4 s on 16 vCPUs (AMD EPYC).", "HSE06 band edges of a bulk crystal in our DFT code (4 atoms): 7 s on 16 vCPUs (AMD EPYC).", "r²SCAN+rVV10 relaxation of a slab in our DFT code, 5 runs (24 to 48 atoms): 40 to 861 s each on 16 vCPUs (AMD EPYC, Intel Xeon).", "r²SCAN+rVV10 single point of a slab in our DFT code, 5 runs (24 to 48 atoms): 44 to 273 s each on 16 vCPUs (Intel Xeon)."]}